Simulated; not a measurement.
{"formula": "Na2Ba4Mo2O11", "space_group": "Amm2", "property": "band gap", "method": {"name": "HSE06, without phonons or spin–orbit coupling, but for the values that name the coupling", "program": "dft"}, "notes": ["Coordinates of k are in the reciprocal axes of the conventional cell."], "values": {"band_gap_eV": 4.01, "gap_type": "indirect", "valence_top_at": "Γ", "conduction_bottom_at": "zone-boundary point k = (0, 0, 1)", "least_direct_gap_eV": 4.1, "least_direct_gap_at": "zone-boundary point k = (0.5, 0, 0)", "band_gap_with_spin_orbit_eV": 4.0}, "structure": {"cell": {"a": 8.526, "b": 8.273, "c": 8.37}, "sites": [["Na", "2a", 0, 0, 0], ["Na", "2b", 0.5, 0, 0.4697], ["Ba", "8f", 0.2226, 0.2462, 0.2555], ["Mo", "2a", 0, 0, 0.5063], ["Mo", "2b", 0.5, 0, 0.9904], ["O", "2a", 0, 0, 0.273], ["O", "2a", 0, 0, 0.7309], ["O", "2b", 0.5, 0, 0.2043], ["O", "4c", 0.2294, 0, 0.5075], ["O", "4c", 0.2777, 0, 0.9747], ["O", "4d", 0, 0.23, 0.498], ["O", "4e", 0.5, 0.2004, 0.8932]], "relaxed_in": "r²SCAN", "starting_structure": "a guess, made by putting other elements into another crystal's structure, and relaxing or resizing it with learned potentials"}, "ground_state": {"method": "r²SCAN", "program": "dft", "energy_above_hull_meV_per_atom": 0, "band_gap_eV": 3.0, "magnetic_order": "none"}, "notes_on_the_results": {"notes": ["The gap with spin–orbit coupling is HSE06's, less the 0.01 eV that the coupling takes from the gap in r²SCAN on this structure."], "on_the_method": {"known_error": "In our tests on 35 oxides of early transition metals to which it gave over 4 eV, HSE06's gap was always wider than the measured one, mostly an edge of absorption, by 1.0 eV on average."}}, "run_times": {"this_property": ["HSE06 single point with band energies (19 atoms, 32 k-points, bands at 2 k-points): 22 s on 16 vCPUs (AMD EPYC).", "r²SCAN+SOC single point with band energies (19 atoms, 32 k-points, with a search for the band edges over many further k-points): 54 s on 16 vCPUs (AMD EPYC).", "Together these used 20 vCPU-minutes.", "Of these, the runs added for a study of the band edges with spin–orbit coupling (methods run: r²SCAN+SOC) used 14 vCPU-minutes.", "A calculation may also rest on runs that weren't added for it."]}}